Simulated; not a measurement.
{"series": "Adsorption of compounds of Al on bare MgO(100)", "what_changes": "the ligands", "about": "These values are gathered from the members' own records, and the series may have further members that aren't given here. A pair of members is compared in the methods that have both. The methods disagree on it if two put it in opposite orders, each by more than any stated margin, and it's otherwise too close to tell if one is within that margin. Signs are counted likewise. A percentage is null where the mean size is within the margin. Agreement between methods doesn't show that they're right.", "quantities": [{"quantity": "adsorption energy, in eV", "methods_and_checks": ["Plane-wave PAW DFT, with one adsorbate in a periodic slab's cell. A learned potential proposed the poses, r²SCAN+rVV10 relaxed the best, and the other functionals took its lowest structure, which they relaxed again on metals and left as it was elsewhere, so another form may be lower in them. Each value is for the lowest structure found in which the adsorbate stays whole, counted from the clean slab and the free adsorbate, and is negative for binding. A member that reacted in every start, or in effect in its lowest structure, is missing. Reactions weren't searched for and no barrier was calculated, so a member with no remark on a lower product may be only metastable too. Members can also differ in their cell, as each one's coverage shows, and unlike surfaces in their slab's thickness and in how fully they're ended."], "members": [{"member": "AlCl3", "note": "0.7 per nm²; Al bonded to the surface's O at 1.78 Å; counted from the monomer, though its vapour can be largely dimers; its class is unchecked against measurements", "r²SCAN+rVV10": -2.9, "rev-vdW-DF2": -2.54, "RPBE-D3": -2.73, "HSE06-D3": -3.26, "ωB97M-V": -2.92}, {"member": "AlMe2Cl", "note": "0.7 per nm²; Al bonded to the surface's O at 1.83 Å; counted from the monomer, though its vapour can be largely dimers; its class is unchecked against measurements", "r²SCAN+rVV10": -2.3, "rev-vdW-DF2": -1.94, "RPBE-D3": -2.2, "HSE06-D3": -2.61, "ωB97M-V": -2.3}, {"member": "AlMe3", "note": "0.7 per nm²; Al bonded to the surface's O at 1.86 Å; counted from the monomer, though its vapour can be largely dimers; its class is unchecked against measurements", "r²SCAN+rVV10": -2.03, "rev-vdW-DF2": -1.65, "RPBE-D3": -1.97, "HSE06-D3": -2.31, "ωB97M-V": -2.01}, {"member": "AlMe2(OiPr)", "note": "0.7 per nm²; Al bonded to the surface's O at 1.83 Å; counted from the monomer, though its vapour can be largely dimers; its class is unchecked against measurements", "r²SCAN+rVV10": -2.69, "rev-vdW-DF2": -2.25, "RPBE-D3": -2.56, "HSE06-D3": -3.03, "ωB97M-V": -2.69}, {"member": "AlEt3", "note": "0.7 per nm²; Al bonded to the surface's O at 1.87 Å; counted from the monomer, though its vapour can be largely dimers; its class is unchecked against measurements", "r²SCAN+rVV10": -2.1, "rev-vdW-DF2": -1.72, "RPBE-D3": -2.17, "HSE06-D3": -2.47, "ωB97M-V": -2.11}], "agreement": {"margin": 0.05, "all methods": {"on_each_member's_sign": {"agree": 5, "disagree": 0}, "on_each_pair's_order": {"agree": 9, "disagree": 0, "too_close_to_tell": 1}}, "rev-vdW-DF2 against r²SCAN+rVV10": {"on_each_member's_sign": {"agree": 5, "disagree": 0}, "on_each_pair's_order": {"agree": 10, "disagree": 0}, "mean_difference": 0.384, "mean_absolute_difference_as_percent_of_the_mean_size": 16.0, "mean_absolute_difference_in_changes_between_members_as_percent_of_their_mean_size": 7.7}, "RPBE-D3 against r²SCAN+rVV10": {"on_each_member's_sign": {"agree": 5, "disagree": 0}, "on_each_pair's_order": {"agree": 9, "disagree": 0, "too_close_to_tell": 1}, "mean_difference": 0.078, "mean_absolute_difference_as_percent_of_the_mean_size": 4.4, "mean_absolute_difference_in_changes_between_members_as_percent_of_their_mean_size": 23.6}, "HSE06-D3 against r²SCAN+rVV10": {"on_each_member's_sign": {"agree": 5, "disagree": 0}, "on_each_pair's_order": {"agree": 10, "disagree": 0}, "mean_difference": -0.332, "mean_absolute_difference_as_percent_of_the_mean_size": 13.8, "mean_absolute_difference_in_changes_between_members_as_percent_of_their_mean_size": 9.9}, "ωB97M-V against r²SCAN+rVV10": {"on_each_member's_sign": {"agree": 5, "disagree": 0}, "on_each_pair's_order": {"agree": 10, "disagree": 0}, "mean_difference": -0.002, "mean_absolute_difference_as_percent_of_the_mean_size": 0.4, "mean_absolute_difference_in_changes_between_members_as_percent_of_their_mean_size": 3.9}}}]}